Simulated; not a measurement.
{"subject": "Segregation of Th to the Σ3 (112)[1-10] symmetric tilt boundary of Ir (fcc)", "series": ["Guests at the Σ3 (112)[1-10] symmetric tilt boundary of Ir (fcc), in which the guest changes", "Th at the grain boundaries of Ir (fcc), in which the boundary changes", "Th at the Σ3 (112)[1-10] symmetric tilt boundary of fcc metals, in which the host changes"], "method": "Plane-wave PAW r²SCAN, at a cutoff of 570 eV, with no spin–orbit coupling, zero-point energy or entropy. The periodic cell has 128 sites and one guest for every 0.72 nm² of the boundary, 8.6 Å from its images. Its size is fixed, and its second boundary, whose atoms are held, is 12.8 Å away. The learned potential PET-MAD proposed forms at the boundary from 20 starts. r²SCAN relaxed 5 of those forms, mostly the likeliest to be lowest. The perfect crystal, in a cell of 108 sites, was searched likewise. The starts had the guest both on sites and in holes, and an atom that it replaces goes to the perfect crystal. A guest beside a vacancy wasn't tried, and a large one may lie lower there. Relaxations ran to 0.015 eV/Å, looser than the program's default, on 5 k-points with a Gaussian smearing of 0.25 eV. Each energy is a single point on 31 k-points, at a smearing of 0.15 eV, with a search for lower electronic states, extrapolated to no smearing. In those the program solves a few k-points and interpolates to the rest, which isn't its default, and the search's trials take a coarser mesh. The other cells' meshes are about as dense. The other methods are such single points on r²SCAN's lowest structures, scaled to their own volume of Ir: PBEsol (330 eV, lengths × 0.9959) and RPBE (330 eV, lengths × 1.011). Neighbours are an element's atoms up to 1.25 times as far as its nearest. A segregation energy is a form's energy less that of the guest's lowest form in the perfect crystal, so a negative one means that the boundary binds it. Whether the guest would dissolve or precipitate isn't tested.", "known_errors": "In our tests on 14 cases in metals, twice the area moved the lowest segregation energy by 0.04 eV on average (6% of the mean size, and at most 0.20 eV), and the change in the work of separation by 0.05 eV on average (5% of the mean size, and at most 0.39 eV). Harder searches on other potentials found a form over 0.05 eV lower, in the bulk or at the boundary, in none of 40 random cases, and on the faces in 1 of 40.", "lab_check": "This sort missed its lab check, of segregation energies in metals. Differences between guests' enthalpies in one metal were off by 0.43 eV, or 139% of their measured size. The median of three of our higher-energy boundaries stood for a polycrystal. Ours is the lowest site's energy at 0 K, while a measurement is made hot, and averages over many sites.", "clean_boundary": {"method": "r²SCAN", "crystal": "fcc", "sigma": 3, "disorientation_deg": 60.0, "energy_J_m2": 0.97, "excess_volume_A": 0.23, "work_of_separation_J_m2": 4.98, "roomiest_hole_radius_A": 2.07, "roomiest_hole_radius_in_the_bulk_A": 1.92, "repeat_in_coincidence_cells": 1, "found_by": "A search of 2,336 trials on interatomic potentials, ranked by the learned PET-MAD, varied the grains' slide, the boundary's number of atoms and its repeat, at the crystal's composition. r²SCAN relaxed the lowest candidates, and this is the lowest of those that ended soundly, or the simplest that ties with it."}, "in_the_perfect_crystal": [{"form": "in place of Ir", "r²SCAN": {"site_without_the_guest": {"neighbours": "12 Ir at a mean 2.72 Å", "Voronoi_volume_A3": 14.2}, "guest_to_neighbours_A": {"Ir": [2.81, 2.81, 2.81, 2.81, 2.81, 2.81, 2.81, 2.81, 2.81, 2.81, 2.81, 2.81]}, "guest_Voronoi_volume_A3": 15.7, "largest_move_of_the_host_A": 0.09, "guest_Bader_charge_e": 1.69}}], "at_the_boundary": [{"form": "in place of Ir, 2.0 Å from the plane (the roomiest site)", "such_places_per_nm2": 11.05, "r²SCAN": {"site_without_the_guest": {"neighbours": "11 Ir at a mean 2.73 Å", "Voronoi_volume_A3": 15.3}, "guest_off_that_site_A": 0.48, "guest_to_neighbours_A": {"Ir": [2.72, 2.74, 2.84, 2.84, 2.85, 2.85, 2.87, 2.87, 3.15, 3.15, 3.21, 3.34, 3.35]}, "guest_Voronoi_volume_A3": 17.8, "largest_move_of_the_host_A": 0.44, "guest_Bader_charge_e": 1.82, "segregation_energy_eV": -1.89}}, {"form": "in place of Ir, 0.5 Å from the plane", "such_places_per_nm2": 11.05, "r²SCAN": {"site_without_the_guest": {"neighbours": "10 Ir at a mean 2.69 Å", "Voronoi_volume_A3": 15.2}, "guest_to_neighbours_A": {"Ir": [2.72, 2.72, 2.82, 2.83, 2.83, 2.84, 2.84, 2.88, 2.88, 2.91, 3.38]}, "guest_Voronoi_volume_A3": 17.5, "largest_move_of_the_host_A": 0.21, "guest_Bader_charge_e": 1.74, "segregation_energy_eV": -1.36}}, {"form": "in place of Ir, 1.4 Å from the plane", "such_places_per_nm2": 11.05, "r²SCAN": {"site_without_the_guest": {"neighbours": "11 Ir at a mean 2.68 Å", "Voronoi_volume_A3": 14.3}, "guest_off_that_site_A": 0.46, "guest_to_neighbours_A": {"Ir": [2.69, 2.69, 2.73, 2.73, 2.84, 2.84, 2.86, 3.01, 3.01, 3.03, 3.03]}, "guest_Voronoi_volume_A3": 16.9, "largest_move_of_the_host_A": 0.36, "guest_Bader_charge_e": 1.71, "segregation_energy_eV": -0.58}}, {"form": "in place of Ir, 3.7 Å from the plane", "such_places_per_nm2": 11.05, "r²SCAN": {"site_without_the_guest": {"neighbours": "12 Ir at a mean 2.72 Å", "Voronoi_volume_A3": 14.2}, "guest_to_neighbours_A": {"Ir": [2.79, 2.79, 2.79, 2.79, 2.81, 2.81, 2.84, 2.84, 2.85, 2.85, 2.86, 2.86]}, "guest_Voronoi_volume_A3": 15.9, "largest_move_of_the_host_A": 0.18, "guest_Bader_charge_e": 1.68, "segregation_energy_eV": -0.09}}, {"form": "in place of Ir, 2.8 Å from the plane (the tightest site)", "such_places_per_nm2": 11.05, "r²SCAN": {"site_without_the_guest": {"neighbours": "12 Ir at a mean 2.71 Å", "Voronoi_volume_A3": 14.1}, "guest_to_neighbours_A": {"Ir": [2.77, 2.77, 2.77, 2.77, 2.78, 2.79, 2.81, 2.81, 2.86, 2.86, 2.88, 2.88]}, "guest_Voronoi_volume_A3": 15.7, "largest_move_of_the_host_A": 0.15, "guest_Bader_charge_e": 1.64, "segregation_energy_eV": 0.07}}], "lowest_form": {"segregation_energy_eV": {"r²SCAN": -1.89, "PBEsol": -1.85, "RPBE": -1.73}, "agreement": "The methods agree on the sign. In r²SCAN, PBEsol and RPBE the boundary binds the guest. They span 0.16 eV, or 8% of the largest."}, "cohesion": {"method": "The cell is parted at the weakest cut that was found for the clean boundary (others may be as weak) by 13 Å of vacuum, with a dipole correction, and relaxed. The change in the work of separation is the guest's energy on the faces less that in its lowest form at the boundary (Rice and Wang's measure), so a positive one strengthens it and a negative one embrittles it. This is ideal brittle parting, with no plasticity, and it matters only as far as the guest gathers there. r²SCAN relaxed 4 of the potential's forms on the faces.", "lab_check": "This sort passed its lab check, of the sign of a guest's effect on cohesion in metals. Most of those measurements are loose, and the size of the change is unchecked.", "with_the_guest_in_its_lowest_form_on_or_just_under_either_face": {"form": "in place of Ir, 0.6 Å beyond the outermost plane of a face", "r²SCAN": {"site_without_the_guest": {"neighbours": "7 Ir at a mean 2.66 Å"}, "guest_off_that_site_A": 0.65, "guest_to_neighbours_A": {"Ir": [2.83, 2.86, 2.86, 3.06, 3.06, 3.11, 3.11]}, "largest_move_of_the_host_A": 0.08, "guest_Bader_charge_e": 1.81, "change_in_work_function_eV": -1.24, "segregation_energy_eV": -4.97}, "change_in_work_of_separation_eV_per_guest": {"r²SCAN": -3.08, "PBEsol": -3.03, "RPBE": -2.55}, "at_this_coverage": {"r²SCAN": {"J_m2": -0.68, "percent_of_the_clean_work": -13.7}}, "agreement": "The methods agree on the sign. In r²SCAN, PBEsol and RPBE it lowers the work of separation of the boundary. They span 0.53 eV, or 17% of the largest."}, "with_the_guest_left_where_that_cut_finds_it": {"form": "0.2 Å beyond the outermost plane of a face, with one Ir site left empty 1.5 Å away", "r²SCAN": {"site_without_the_guest": {"neighbours": "10 Ir at a mean 2.72 Å"}, "guest_off_that_site_A": 1.51, "guest_to_neighbours_A": {"Ir": [2.53, 2.77, 2.77, 3.1, 3.11]}, "largest_move_of_the_host_A": 0.22, "guest_Bader_charge_e": 1.86, "change_in_work_function_eV": -0.81, "segregation_energy_eV": -4.28}, "change_in_work_of_separation_eV_per_guest": {"r²SCAN": -2.39, "PBEsol": -2.15, "RPBE": -1.87}, "at_this_coverage": {"r²SCAN": {"J_m2": -0.53, "percent_of_the_clean_work": -10.6}}, "agreement": "The methods agree on the sign. In r²SCAN, PBEsol and RPBE it lowers the work of this parting, which isn't the easiest. They span 0.52 eV, or 22% of the largest."}}, "structure": {"about": "The lowest form at the boundary, relaxed in r²SCAN, in Å, from the guest outwards. The boundary is normal to z.", "cell": [[5.438, 6.66, 0.0], [-5.438, 6.66, 0.0], [0.0, 0.0, 25.569]], "atoms": "Th 0.00 0.00 0.00; Ir 0.00 2.41 1.26; Ir 0.00 -1.53 2.27; Ir -2.79 -0.19 -0.49; Ir 2.79 -0.19 -0.49; Ir -1.38 2.10 -1.34; Ir 1.38 2.10 -1.34; Ir -1.40 -2.50 0.19; Ir 1.40 -2.50 0.19; Ir 1.36 -0.18 -2.83; Ir -1.35 -0.18 -2.84; Ir 0.00 -2.41 -2.13; Ir -1.34 0.80 2.96; Ir 1.35 0.81 2.96; Ir -2.68 2.04 1.06; Ir 2.68 2.04 1.06; Ir -2.70 -1.36 2.15; Ir 2.70 -1.36 2.15; Ir 0.00 2.01 -3.65; Ir -2.68 -2.37 -2.15; Ir 2.68 -2.36 -2.15; Ir -1.37 4.28 0.15; Ir 1.38 4.28 0.15; Ir 0.00 -4.62 1.04; Ir 0.00 4.26 -2.16; Ir 0.00 3.07 3.73; Ir -1.37 -1.42 4.49; Ir 1.37 -1.42 4.49; Ir -2.72 2.02 -3.66; Ir -4.07 -0.19 -2.87; Ir 2.73 2.02 -3.66; Ir 4.08 -0.19 -2.87; Ir 1.36 -4.66 -1.29; Ir -1.36 -4.66 -1.28; Ir -4.07 0.82 2.95; Ir 4.07 0.82 2.95; Ir 0.00 -0.20 -5.18; Ir 0.00 -3.68 3.69; Ir -1.35 -2.43 -4.48; Ir 1.35 -2.43 -4.48; Ir 0.00 0.83 5.29; Ir -2.72 3.04 3.63; Ir 2.72 3.04 3.63; Ir 0.00 5.32 2.15; Ir -2.73 -0.21 -5.22; Ir 2.73 -0.21 -5.22; Ir 0.00 -4.67 -3.66; Ir -2.72 0.82 5.30; Ir 2.72 0.82 5.30; Ir 4.07 -1.39 4.46; Ir -4.07 -1.39 4.46; Ir -1.36 4.23 -4.48; Ir 1.37 4.23 -4.48; Ir -1.36 2.00 -6.00; Ir 1.36 2.00 -6.00; Ir 0.00 6.49 -0.42; Ir -1.36 3.05 6.02; Ir 1.37 3.05 6.02; Ir 0.00 -1.40 6.83; Ir -1.36 -3.62 6.03; Ir 1.36 -3.62 6.03; Ir 0.00 -2.45 -6.82; Ir -2.72 -1.40 6.84; Ir 2.72 -1.40 6.84; Ir -1.35 -0.24 -7.52; Ir 1.36 -0.24 -7.52; Ir -1.36 -4.65 -6.00; Ir 1.36 -4.65 -6.00; Ir -2.71 -2.45 -6.83; Ir 2.72 -2.45 -6.83; Ir -1.36 0.82 7.64; Ir 1.36 0.82 7.64; Ir 0.00 -5.84 5.29; Ir 0.00 4.21 -6.83; Ir 0.00 6.46 -5.20; Ir -4.07 -0.24 -7.51; Ir 4.08 -0.24 -7.51; Ir 0.01 1.98 -8.37; Ir 0.00 5.26 6.83; Ir -4.08 0.82 7.63; Ir 4.08 0.82 7.63; Ir 0.00 3.06 8.36; Ir -2.71 1.98 -8.37; Ir 2.73 1.98 -8.37; Ir 0.00 -3.60 8.36; Ir -2.72 3.06 8.37; Ir 2.72 3.06 8.37; Ir -1.36 -1.38 9.17; Ir 1.36 -1.38 9.17; Ir 0.01 -4.68 -8.37; Ir -1.36 -2.49 -9.20; Ir 1.36 -2.49 -9.20; Ir 0.00 -0.26 -9.82; Ir 0.00 0.83 9.98; Ir -4.08 -1.38 9.17; Ir 4.08 -1.38 9.17; Ir -1.35 4.17 -9.20; Ir 1.36 4.17 -9.20; Ir -2.71 -0.26 -9.82; Ir 2.72 -0.26 -9.82; Ir -2.72 0.83 9.98; Ir 2.72 0.83 9.98; Ir -1.36 1.91 -10.66; Ir 1.36 1.91 -10.66; Ir -1.36 3.05 10.69; Ir 1.36 3.05 10.69; Ir -1.36 -3.61 10.69; Ir 1.36 -3.61 10.69; Ir 0.00 -5.83 9.98; Ir 0.00 -1.37 11.54; Ir 0.00 6.40 -9.82; Ir -1.36 -4.75 -10.66; Ir 1.36 -4.75 -10.66; Ir -1.36 -1.42 -11.74; Ir 1.36 -1.42 -11.74; Ir -2.72 -1.37 11.54; Ir 2.72 -1.37 11.54; Ir -1.36 0.83 12.37; Ir 1.36 0.83 12.37; Ir -4.07 -1.42 -11.74; Ir 4.08 -1.42 -11.74; Ir 0.00 5.29 11.54; Ir 0.00 3.07 -12.57; Ir -4.07 0.83 12.37; Ir 4.08 0.83 12.37; Ir 0.00 -3.59 -12.57; Ir -2.71 3.07 -12.57; Ir 2.72 3.07 -12.57"}, "run_times": ["relaxations with the learned potential PET-MAD, which propose the guest's sites, 3 runs (108 to 128 atoms): 124 to 306 s each on 16 vCPUs (AMD EPYC, Intel Xeon).", "r²SCAN relaxation, 4 runs (108 to 109 atoms): 135 to 520 s each on 8 vCPUs (AMD EPYC).", "r²SCAN single point, with a search for lower electronic states, in the DFT code, 7 runs (108 to 128 atoms): 302 to 1,823 s each on 16 vCPUs (AMD EPYC).", "PBEsol stresses of the perfect crystal, for its lattice, in the DFT code (1 atoms): 5 s on 16 vCPUs (AMD EPYC).", "PBEsol single point, with a search for lower electronic states, in the DFT code, 2 runs (108 atoms): 139 to 169 s each on 8 vCPUs (AMD EPYC).", "RPBE stresses of the perfect crystal, for its lattice, in the DFT code (1 atoms): 5 s on 16 vCPUs (AMD EPYC).", "RPBE single point, with a search for lower electronic states, in the DFT code, 2 runs (108 atoms): 145 to 184 s each on 8 vCPUs (AMD EPYC).", "r²SCAN relaxation, 3 runs (128 atoms): 15 to 20 s each on one H200.", "r²SCAN relaxation, 10 runs (128 to 129 atoms): 331 to 1,478 s each on 16 vCPUs (AMD EPYC, Intel Xeon).", "r²SCAN single point, with a search for lower electronic states, in the DFT code, 5 runs (128 to 129 atoms): 47 to 88 s each on one H200.", "PBEsol single point, with a search for lower electronic states, in the DFT code, 5 runs (128 atoms): 24 to 34 s each on one H200.", "RPBE single point, with a search for lower electronic states, in the DFT code, 5 runs (128 atoms): 25 to 39 s each on one H200."]}